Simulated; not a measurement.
{"material": "perovskite CaTiO₃ with 1 Sr for Ca and 1 Zr for Ti in 8 formula units, with its cations in a quasi-random order, stress-free", "wanted": "its energy against competing phases", "series": ["perovskite ATiO₃ with 1 Sr for A and 1 Zr for Ti in 8 formula units, with its cations in a quasi-random order, stress-free: A changes", "perovskite CaTiO₃ with n times 1 Sr for Ca and 1 Zr for Ti, with its cations in a quasi-random order, stress-free: the share changes", "perovskite CaTiO₃ with 1 M for Ca and 1 Zr for Ti in 8 formula units, with its cations in a quasi-random order, stress-free: M changes", "perovskite CaTiO₃ with 1 Sr for Ca and 1 M for Ti in 8 formula units, with its cations in a quasi-random order, stress-free: M changes", "perovskite CaTiO₃ with 1 Sr for Ca in 8 formula units, made neutral, with its cations in a quasi-random order, stress-free: what makes it neutral changes"], "method": "Plane-wave PAW DFT in VASP 6.6.1 (a patched build, r10), at 0 K and without spin, in a neutral periodic cell, Ca₇SrTi₇ZrO₂₄. It has a cutoff of 600 eV, mostly the GW potentials, a correction for Pulay stress, and 8 k-points, moved a quarter of a step off Γ. Its cations' order is the one in that cell whose pair correlations are nearest to a random alloy's. The learned potential PET-MAD searched for distortions from 34 shaken starts, and PBEsol relaxed its lowest 3 minima and went on from the lowest. Each functional relaxed the atoms and the lattice itself, and went on downhill wherever a vibration at Γ was unstable, alone or with a strain, whose stiffness was taken from the learned potential. So only distortions with this cell's period were tried. PBEsol then relaxed the cell again from forms in which some or all of its oppositely polarised chains of octahedra were made parallel. None ended in another form of this phase that was clearly lower. Each other phase has its own search and relaxations, in a cell and on a k-mesh of its own. HSE06's energies are for the r²SCAN+rVV10 structures, as PBEsol's on a fine k-mesh plus the hybrid's change from it on a coarse one.", "definitions": "A formula unit is that of the undoped host, CaTiO₃, with its share of any added or missing atoms. Energies have no zero-point or thermal part, and no surfaces. A cell's framework is the bonds of the cations on Ti's sites, up to 1.3 times each one's mean length. The cell counts as its phase while it keeps most of the ideal framework's bonds, gains few others, and keeps roughly its shape, so it may be tilted, distorted, or rebuilt around a dopant. Coordinations are Hoppe's effective ones. Other compounds of these elements, which weren't tried, may lie lower.", "known_errors": ["These energies have no check against measurements for such oxides.", "In four cases, finer k-meshes moved these energies by up to 1.5 meV per formula unit (6% of that difference), and HSE06's by up to 4 meV (1% of that one).", "A doped cell is one arrangement, and not an average over them. So the arrangement, and the cell's shape, can decide the sign of a change, and of a trend with the share.", "The learned potential slightly favours polar forms. Of the first 135 cells that were searched again from another seed, two ended lower, by 1 and 4 meV per formula unit. "], "a_formula_unit_could_split_into": {"perovskite CaTiO₃": 0.875, "perovskite SrZrO₃": 0.125}, "its energy over the compounds into which it could split, in meV per formula unit": {"r²SCAN+rVV10": 64.7, "PBEsol": 58.4, "LDA": 65.0, "HSE06": 59.0, "methods_agree_on_the_sign": "yes"}, "each_phase_in_r²SCAN+rVV10": {"perovskite": {"space_group": "P1", "a_b_c_A": [3.85, 3.841, 3.856], "volume_per_formula_unit_A3": 57.02, "mean_bond_A_and_coordination": {"Ca": [2.476, 7.6], "Sr": [2.602, 8.7], "Ti": [1.953, 5.8], "Zr": [2.065, 6.0]}, "framework's_bonds": {"ideal": 48, "lost": 0, "new": 0}, "largest_shift_from_an_ideal_site_A": 0.57, "HSE06_gap_eV": 4.02}, "perovskite CaTiO₃": {"space_group": "Pnma", "a_b_c_A": [3.813, 3.813, 3.802], "volume_per_formula_unit_A3": 55.25, "mean_bond_A_and_coordination": {"Ca": [2.462, 7.7], "Ti": [1.953, 6.0]}, "framework's_bonds": {"ideal": 24, "lost": 0, "new": 0}, "largest_shift_from_an_ideal_site_A": 0.44, "HSE06_gap_eV": 3.97}, "perovskite SrZrO₃": {"space_group": "Pnma", "a_b_c_A": [4.103, 4.103, 4.095], "volume_per_formula_unit_A3": 68.93, "mean_bond_A_and_coordination": {"Sr": [2.671, 7.8], "Zr": [2.097, 6.0]}, "framework's_bonds": {"ideal": 24, "lost": 0, "new": 0}, "largest_shift_from_an_ideal_site_A": 0.45, "HSE06_gap_eV": 5.35}}, "run_times": ["a search with the learned potential PET-MAD, 3 runs (20 to 40 atoms): 70 to 229 s each on 16 vCPUs (AMD EPYC).", "PBEsol relaxation in VASP, 16 runs (40 atoms): 256 to 1,283 s each on 32 vCPUs (AMD EPYC, Intel Xeon).", "PBEsol forces on displaced atoms in VASP, 13 runs (40 atoms): 1,298 to 2,521 s each on 32 vCPUs (AMD EPYC, Intel Xeon).", "r²SCAN+rVV10 relaxation in VASP (40 atoms): 1,418 s on 32 vCPUs (Intel Xeon).", "PBEsol permittivity and Born charges by perturbation theory in VASP, 2 runs (40 atoms): 1,085 to 1,546 s each on 32 vCPUs (AMD EPYC).", "r²SCAN+rVV10 forces on displaced atoms in VASP, 7 runs (40 atoms): 841 to 1,969 s each on 32 vCPUs (AMD EPYC).", "r²SCAN+rVV10 relaxation under constant forces in VASP, 5 runs (40 atoms): 646 to 1,804 s each on 32 vCPUs (AMD EPYC, Intel Xeon).", "PBEsol relaxation under constant forces in VASP, 2 runs (40 atoms): 769 to 820 s each on 32 vCPUs (AMD EPYC).", "LDA relaxation in VASP (40 atoms): 494 s on 32 vCPUs (AMD EPYC).", "LDA forces on displaced atoms in VASP, 4 runs (40 atoms): 1,082 to 1,522 s each on 32 vCPUs (AMD EPYC).", "LDA permittivity and Born charges by perturbation theory in VASP (40 atoms): 1,366 s on 32 vCPUs (AMD EPYC).", "LDA relaxation under constant forces in VASP, 2 runs (40 atoms): 647 to 828 s each on 32 vCPUs (AMD EPYC).", "r²SCAN+rVV10 levels on a fine mesh in VASP (40 atoms): 729 s on 32 vCPUs (AMD EPYC).", "PBEsol levels on a fine mesh in VASP, 2 runs (40 atoms): 469 to 560 s each on 32 vCPUs (AMD EPYC).", "LDA levels on a fine mesh in VASP (40 atoms): 526 s on 32 vCPUs (AMD EPYC).", "HSE06 single point in VASP, 3 runs (20 to 40 atoms): 455 to 869 s each on 32 vCPUs (AMD EPYC, Intel Xeon).", "dielectric-dependent hybrid single point in VASP (40 atoms): 727 s on 32 vCPUs (AMD EPYC).", "PBEsol relaxation in VASP, 4 runs (20 atoms): 103 to 218 s each on 16 vCPUs (AMD EPYC, Intel Xeon).", "PBEsol forces on displaced atoms in VASP, 4 runs (20 atoms): 511 to 692 s each on 16 vCPUs (AMD EPYC, Intel Xeon).", "r²SCAN+rVV10 relaxation in VASP, 2 runs (20 atoms): 630 to 877 s each on 16 vCPUs (AMD EPYC).", "PBEsol permittivity and Born charges by perturbation theory in VASP, 2 runs (20 atoms): 721 to 872 s each on 16 vCPUs (AMD EPYC).", "r²SCAN+rVV10 forces on displaced atoms in VASP, 5 runs (20 atoms): 498 to 1,066 s each on 16 vCPUs (AMD EPYC, Intel Xeon).", "LDA relaxation in VASP, 2 runs (20 atoms): 141 to 265 s each on 16 vCPUs (AMD EPYC).", "LDA forces on displaced atoms in VASP, 4 runs (20 atoms): 151 to 689 s each on 16 vCPUs (AMD EPYC).", "PBEsol levels on a fine mesh in VASP, 2 runs (20 atoms): 107 to 223 s each on 16 vCPUs (AMD EPYC, Intel Xeon)."]}